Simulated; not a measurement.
{"series": "Sb in conducting nitrides, between the sites", "what_changes": "the host", "about": "These values are gathered from the members' own records, and the series may have further members that aren't given here. A pair of members is compared in the methods that have both. The methods disagree on it if two put it in opposite orders, each by more than any stated margin, and it's otherwise too close to tell if one is within that margin. Signs are counted likewise. A percentage is null where the mean size is within the margin. Agreement between methods doesn't show that they're right.", "quantities": [{"quantity": "the solution energy from the guest's element, in eV", "methods_and_checks": ["Calculated in the DFT code at 0 K, at r²SCAN's structures, which began from a learned potential's search. The other methods are single points. These solution energies haven't been checked against measurements."], "members": [{"member": "TiN", "note": "In its lowest form the guest has taken a host atom's site, and pushed that atom out.", "r²SCAN": 14.74, "PBEsol": 14.23, "RPBE": 13.58, "optB86b-vdW": 14.14}, {"member": "Ti₂AlN", "note": "In its lowest form the guest has taken a host atom's site, and pushed that atom out.", "r²SCAN": 2.2, "PBEsol": 2.14, "RPBE": 2.28, "optB86b-vdW": 2.14}, {"member": "Ti₂N", "r²SCAN": 5.87, "PBEsol": 5.65, "RPBE": 5.69, "optB86b-vdW": 5.48}, {"member": "ordered TiAlN₂", "note": "In its lowest form the guest has taken a host atom's site, and pushed that atom out.", "r²SCAN": 14.63, "PBEsol": 13.89, "RPBE": 13.33, "optB86b-vdW": 13.86}, {"member": "ordered Ti₂CN", "note": "In its lowest form the guest has taken a host atom's site, and pushed that atom out.", "r²SCAN": 12.4, "PBEsol": 11.47, "RPBE": 11.39, "optB86b-vdW": 11.66}, {"member": "V₂N", "r²SCAN": 7.16, "PBEsol": 7.13, "RPBE": 6.97, "optB86b-vdW": 6.93}, {"member": "hexagonal VN", "note": "In its lowest form the guest has taken a host atom's site, and pushed that atom out.", "r²SCAN": 15.97, "PBEsol": 15.49, "RPBE": 14.67, "optB86b-vdW": 15.33}, {"member": "ZrN", "note": "In its lowest form the guest has taken a host atom's site, and pushed that atom out.", "r²SCAN": 11.9, "PBEsol": 12.24, "RPBE": 11.47, "optB86b-vdW": 12.01}, {"member": "Nb₂N", "note": "In its lowest form the guest has taken a host atom's site, and pushed that atom out. A structure with a host atom further away lies about 0.9 eV lower, and isn't counted. Its own record lists a doubt.", "r²SCAN": 7.94, "PBEsol": 8.13, "RPBE": 7.9, "optB86b-vdW": 7.94}, {"member": "Nb₄N₃", "r²SCAN": 7.09, "PBEsol": 6.79, "RPBE": 6.81, "optB86b-vdW": 6.7}, {"member": "hexagonal NbN", "note": "In its lowest form the guest has taken a host atom's site, and pushed that atom out.", "r²SCAN": 13.62, "PBEsol": 13.21, "RPBE": 12.69, "optB86b-vdW": 13.23}, {"member": "orthorhombic MoN", "note": "In its lowest form the guest has taken a host atom's site, and pushed that atom out. Its own record lists a doubt.", "r²SCAN": 10.9, "PBEsol": 10.6, "RPBE": 10.07, "optB86b-vdW": 10.5}, {"member": "tetragonal Mo₂N", "note": "Its own record lists a doubt.", "r²SCAN": 7.39, "PBEsol": 7.22, "RPBE": 6.86, "optB86b-vdW": 7.07}, {"member": "HfN", "note": "In its lowest form the guest has taken a host atom's site, and pushed that atom out.", "r²SCAN": 12.58, "PBEsol": 12.94, "RPBE": 11.87, "optB86b-vdW": 12.61}, {"member": "Ta₂N", "r²SCAN": 9.03, "PBEsol": 8.91, "RPBE": 8.8, "optB86b-vdW": 8.76}, {"member": "Ta₄N₅", "note": "In its lowest form the guest has taken a host atom's site, and pushed that atom out. A structure with a host atom further away lies about 0.2 eV lower, and isn't counted. Its own record lists a doubt.", "r²SCAN": 7.44, "PBEsol": 6.61, "RPBE": 7.11, "optB86b-vdW": 6.78}, {"member": "Ta₅N₆", "note": "In its lowest form the guest has taken a host atom's site, and pushed that atom out. Its own record lists a doubt.", "r²SCAN": 7.36, "PBEsol": 6.75, "RPBE": 7.09, "optB86b-vdW": 6.79}, {"member": "ordered Ta₄N₃", "note": "Its own record lists a doubt.", "r²SCAN": 8.16, "PBEsol": 7.75, "RPBE": 7.75, "optB86b-vdW": 7.66}, {"member": "ordered TiTaN₂", "note": "In its lowest form the guest has taken a host atom's site, and pushed that atom out.", "r²SCAN": 12.35, "PBEsol": 12.88, "RPBE": 11.92, "optB86b-vdW": 12.51}, {"member": "ε-TaN", "note": "Its own record lists a doubt.", "r²SCAN": 11.29, "PBEsol": 10.84, "RPBE": 10.58, "optB86b-vdW": 10.73}, {"member": "θ-TaN", "note": "In its lowest form the guest has taken a host atom's site, and pushed that atom out.", "r²SCAN": 14.8, "PBEsol": 14.37, "RPBE": 13.8, "optB86b-vdW": 14.26}, {"member": "NbO-type WN", "note": "In its lowest form the guest has taken a host atom's site, and pushed that atom out.", "r²SCAN": 5.82, "PBEsol": 5.13, "RPBE": 5.66, "optB86b-vdW": 5.35}], "agreement": {"margin": 0.05, "all methods": {"on_each_member's_sign": {"agree": 22, "disagree": 0}, "on_each_pair's_order": {"agree": 217, "disagree": 9, "too_close_to_tell": 5}}, "PBEsol against r²SCAN": {"on_each_member's_sign": {"agree": 22, "disagree": 0}, "on_each_pair's_order": {"agree": 220, "disagree": 6, "too_close_to_tell": 5}, "mean_difference": -0.285, "mean_absolute_difference_as_percent_of_the_mean_size": 4.1, "mean_absolute_difference_in_changes_between_members_as_percent_of_their_mean_size": 10.7}, "RPBE against r²SCAN": {"on_each_member's_sign": {"agree": 22, "disagree": 0}, "on_each_pair's_order": {"agree": 221, "disagree": 3, "too_close_to_tell": 7}, "mean_difference": -0.561, "mean_absolute_difference_as_percent_of_the_mean_size": 5.7, "mean_absolute_difference_in_changes_between_members_as_percent_of_their_mean_size": 11.4}, "optB86b-vdW against r²SCAN": {"on_each_member's_sign": {"agree": 22, "disagree": 0}, "on_each_pair's_order": {"agree": 222, "disagree": 4, "too_close_to_tell": 5}, "mean_difference": -0.373, "mean_absolute_difference_as_percent_of_the_mean_size": 4.0, "mean_absolute_difference_in_changes_between_members_as_percent_of_their_mean_size": 7.5}}}, {"quantity": "the migration barrier as an interstitial, along the easiest direction, in eV", "methods_and_checks": ["Calculated in the DFT code at 0 K, at r²SCAN's structures, which began from a learned potential's search. The other methods are single points. Interstitials' barriers in compounds haven't been checked against measurements."]}]}